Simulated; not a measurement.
{"formula": "Sc4RhGe8", "space_group": "Pmm2", "property": "Bader charges", "method": {"name": "r²SCAN, with Bader's analysis of the density", "program": "our DFT code", "known_error": "In our tests on over 100 crystals, our DFT code's and VASP's mean charges of an element differed by 0.01 e in the median, and by about 0.3 e at most, in perchlorates, where our DFT code's match a calculation with all the electrons."}, "notes": ["Sites are numbered by element in the order of the structure's list, and are given only where an element's atoms differ by 0.05 e or more.", "A Bader charge is not an oxidation state: in a salt it's usually smaller, and in an alloy it also counts how the atoms share the space.", "Our own script averages the atoms' charges, and gives any maximum of the density on a bond between two like atoms of a non-metal or metalloid to those atoms.", "Electrons between the atoms, as in an electride, count as an atom's unless the density has a maximum there."], "structure": {"cell": {"a": 3.852, "b": 3.928, "c": 15.657}, "sites": [["Sc", "1a", 0, 0, 0], ["Sc", "1b", 0, 0.5, 0.482], ["Sc", "1c", 0.5, 0, 0.2011], ["Sc", "1d", 0.5, 0.5, 0.6911], ["Rh", "1a", 0, 0, 0.777], ["Ge", "1a", 0, 0, 0.3426], ["Ge", "1a", 0, 0, 0.6259], ["Ge", "1b", 0, 0.5, 0.1581], ["Ge", "1b", 0, 0.5, 0.8681], ["Ge", "1c", 0.5, 0, 0.522], ["Ge", "1c", 0.5, 0, 0.8707], ["Ge", "1d", 0.5, 0.5, 0.0512], ["Ge", "1d", 0.5, 0.5, 0.3389]], "relaxed_in": "r²SCAN", "starting_structure": "a guess, made by putting other elements into a known structure and scaling its cell"}, "values": {"mean_charges_e": {"Sc": 1.54, "Rh": -1.07, "Ge": -0.63}, "charges_of_unlike_sites_e": {"Sc1": 1.51, "Sc2": 1.5, "Sc3": 1.51, "Sc4": 1.62, "Ge1": -0.56, "Ge2": -0.88, "Ge3": -0.89, "Ge4": -0.23, "Ge5": -0.82, "Ge6": -0.2, "Ge7": -0.9, "Ge8": -0.58}, "mean_basin_volumes_Å3": {"Sc": 11.5, "Rh": 20.2, "Ge": 21.3}}, "ground_state": {"method": "r²SCAN", "program": "our DFT code", "energy_above_hull_meV_per_atom": 85, "magnetic_order": "none"}, "run_times": {"this_property": ["Our DFT code, r²SCAN single point with Bader charges (13 atoms, 392 k-points): 37 s on 16 vCPUs (Intel Xeon)."]}}